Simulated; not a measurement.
{"series": "Diffusion of Cu along the Σ13 (510)[001] symmetric tilt boundary of metals", "what_changes": "the host", "about": "These values are gathered from the members' own records, and the series may have further members that aren't given here. A pair of members is compared in the methods that have both. The methods disagree on it if two put it in opposite orders, each by more than any stated margin, and it's otherwise too close to tell if one is within that margin. Signs are counted likewise. A percentage is null where the mean size is within the margin. Agreement between methods doesn't show that they're right.", "quantities": [{"quantity": "activation energy in the easiest direction, in eV", "methods_and_checks": ["r²SCAN forms and saddles in the DFT code, from a learned potential's search, with the other methods as single points on those structures, scaled to their own lattices. They're at 0 K, with one defect in a small periodic cell. Each activation energy counts from the lowest state in its own cell, so a boundary that binds the mover can have a higher one than the crystal and still carry more. H, B, C, N and O were made to travel only as interstitials. This sort missed its lab check, of activation energies in metals. Differences between guests in one metal were off by 0.41 eV, or 148% of their measured size. Differences between metals' self-diffusion were off by 0.50 eV, or 54% of their measured size. Most guests' measurements are of the triple product, which includes segregation, and were compared with the route's top over the guest in the perfect crystal. The median of three of our higher-energy boundaries stood for a polycrystal. Each was taken in its easiest direction, though a real polycrystal needs the harder ones too."], "members": [{"member": "Al (fcc)", "r²SCAN": 0.49, "PBEsol": 0.42, "RPBE": 0.37}, {"member": "Mo (bcc)", "r²SCAN": 2.46, "PBEsol": 2.49, "RPBE": 2.28}], "agreement": {"margin": 0.05, "all methods": {"on_each_member's_sign": {"agree": 2, "disagree": 0}, "on_each_pair's_order": {"agree": 1, "disagree": 0}}, "PBEsol against r²SCAN": {"on_each_member's_sign": {"agree": 2, "disagree": 0}, "on_each_pair's_order": {"agree": 1, "disagree": 0}, "mean_difference": -0.02, "mean_absolute_difference_as_percent_of_the_mean_size": 3.4, "mean_absolute_difference_in_changes_between_members_as_percent_of_their_mean_size": 5.1}, "RPBE against r²SCAN": {"on_each_member's_sign": {"agree": 2, "disagree": 0}, "on_each_pair's_order": {"agree": 1, "disagree": 0}, "mean_difference": -0.15, "mean_absolute_difference_as_percent_of_the_mean_size": 10.2, "mean_absolute_difference_in_changes_between_members_as_percent_of_their_mean_size": 3.0}}}, {"quantity": "segregation energy of the lowest state, in eV (negative where it's bound)", "methods_and_checks": ["r²SCAN forms and saddles in the DFT code, from a learned potential's search, with the other methods as single points on those structures, scaled to their own lattices. They're at 0 K, with one defect in a small periodic cell. Each activation energy counts from the lowest state in its own cell, so a boundary that binds the mover can have a higher one than the crystal and still carry more. H, B, C, N and O were made to travel only as interstitials. This sort missed its lab check, of activation energies in metals. Differences between guests in one metal were off by 0.41 eV, or 148% of their measured size. Differences between metals' self-diffusion were off by 0.50 eV, or 54% of their measured size. Most guests' measurements are of the triple product, which includes segregation, and were compared with the route's top over the guest in the perfect crystal. The median of three of our higher-energy boundaries stood for a polycrystal. Each was taken in its easiest direction, though a real polycrystal needs the harder ones too."], "members": [{"member": "Al (fcc)", "r²SCAN": -0.62, "PBEsol": -0.62, "RPBE": -0.51}, {"member": "Mo (bcc)", "r²SCAN": -1.01, "PBEsol": -0.93, "RPBE": -0.78}], "agreement": {"margin": 0.05, "all methods": {"on_each_member's_sign": {"agree": 2, "disagree": 0}, "on_each_pair's_order": {"agree": 1, "disagree": 0}}, "PBEsol against r²SCAN": {"on_each_member's_sign": {"agree": 2, "disagree": 0}, "on_each_pair's_order": {"agree": 1, "disagree": 0}, "mean_difference": 0.04, "mean_absolute_difference_as_percent_of_the_mean_size": 4.9, "mean_absolute_difference_in_changes_between_members_as_percent_of_their_mean_size": 20.5}, "RPBE against r²SCAN": {"on_each_member's_sign": {"agree": 2, "disagree": 0}, "on_each_pair's_order": {"agree": 1, "disagree": 0}, "mean_difference": 0.17, "mean_absolute_difference_as_percent_of_the_mean_size": 20.9, "mean_absolute_difference_in_changes_between_members_as_percent_of_their_mean_size": 30.8}}}, {"quantity": "activation energy in the easiest direction less the perfect crystal's, in eV", "methods_and_checks": ["r²SCAN forms and saddles in the DFT code, from a learned potential's search, with the other methods as single points on those structures, scaled to their own lattices. They're at 0 K, with one defect in a small periodic cell. Each activation energy counts from the lowest state in its own cell, so a boundary that binds the mover can have a higher one than the crystal and still carry more. H, B, C, N and O were made to travel only as interstitials. This sort missed its lab check, of activation energies in metals. Differences between guests in one metal were off by 0.41 eV, or 148% of their measured size. Differences between metals' self-diffusion were off by 0.50 eV, or 54% of their measured size. Most guests' measurements are of the triple product, which includes segregation, and were compared with the route's top over the guest in the perfect crystal. The median of three of our higher-energy boundaries stood for a polycrystal. Each was taken in its easiest direction, though a real polycrystal needs the harder ones too."], "members": [{"member": "Al (fcc)", "r²SCAN": -0.9, "PBEsol": -0.92, "RPBE": -0.78}, {"member": "Mo (bcc)", "r²SCAN": -1.77, "PBEsol": -1.57, "RPBE": -1.53}], "agreement": {"margin": 0.05, "all methods": {"on_each_member's_sign": {"agree": 2, "disagree": 0}, "on_each_pair's_order": {"agree": 1, "disagree": 0}}, "PBEsol against r²SCAN": {"on_each_member's_sign": {"agree": 2, "disagree": 0}, "on_each_pair's_order": {"agree": 1, "disagree": 0}, "mean_difference": 0.09, "mean_absolute_difference_as_percent_of_the_mean_size": 8.2, "mean_absolute_difference_in_changes_between_members_as_percent_of_their_mean_size": 25.3}, "RPBE against r²SCAN": {"on_each_member's_sign": {"agree": 2, "disagree": 0}, "on_each_pair's_order": {"agree": 1, "disagree": 0}, "mean_difference": 0.18, "mean_absolute_difference_as_percent_of_the_mean_size": 13.5, "mean_absolute_difference_in_changes_between_members_as_percent_of_their_mean_size": 13.8}}}, {"quantity": "activation energy of that mover's dilute flux in the easiest direction less the perfect crystal's, in eV (with the segregation energy counted)", "methods_and_checks": ["r²SCAN forms and saddles in the DFT code, from a learned potential's search, with the other methods as single points on those structures, scaled to their own lattices. They're at 0 K, with one defect in a small periodic cell. Each activation energy counts from the lowest state in its own cell, so a boundary that binds the mover can have a higher one than the crystal and still carry more. H, B, C, N and O were made to travel only as interstitials. This sort missed its lab check, of activation energies in metals. Differences between guests in one metal were off by 0.41 eV, or 148% of their measured size. Differences between metals' self-diffusion were off by 0.50 eV, or 54% of their measured size. Most guests' measurements are of the triple product, which includes segregation, and were compared with the route's top over the guest in the perfect crystal. The median of three of our higher-energy boundaries stood for a polycrystal. Each was taken in its easiest direction, though a real polycrystal needs the harder ones too."], "members": [{"member": "Al (fcc)", "r²SCAN": -1.52, "PBEsol": -1.54, "RPBE": -1.28}, {"member": "Mo (bcc)", "r²SCAN": -2.79, "PBEsol": -2.5, "RPBE": -2.31}], "agreement": {"margin": 0.05, "all methods": {"on_each_member's_sign": {"agree": 2, "disagree": 0}, "on_each_pair's_order": {"agree": 1, "disagree": 0}}, "PBEsol against r²SCAN": {"on_each_member's_sign": {"agree": 2, "disagree": 0}, "on_each_pair's_order": {"agree": 1, "disagree": 0}, "mean_difference": 0.135, "mean_absolute_difference_as_percent_of_the_mean_size": 7.2, "mean_absolute_difference_in_changes_between_members_as_percent_of_their_mean_size": 24.4}, "RPBE against r²SCAN": {"on_each_member's_sign": {"agree": 2, "disagree": 0}, "on_each_pair's_order": {"agree": 1, "disagree": 0}, "mean_difference": 0.36, "mean_absolute_difference_as_percent_of_the_mean_size": 16.7, "mean_absolute_difference_in_changes_between_members_as_percent_of_their_mean_size": 18.9}}}]}